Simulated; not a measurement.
{"material": "P2₁/m ZrS₃(001) on P-3m1 CaMg₂As₂(0001)", "family": "junctions of semiconductors and insulators", "design": {"substrate": "CaMg2As2", "film": "ZrS3", "fit": 1}, "method": "One abrupt interface between two stoichiometric slabs in vacuum, at 0 K, with the film strained to the substrate. Indices are on the axes of each space group's standard setting. Each crystal was relaxed beforehand in r²SCAN+rVV10 in VASP. The learned potential PET-MAD ranked its faces and endings, and with D3 chose the arrangement, and but for magnetic metals and some other magnets set the film's thinning and inner displacements and each slab's far face, which DFT holds as they are. r²SCAN+rVV10 in our DFT code (PAW, 480 eV, dipole correction) relaxed up to 6 Å on each side of the interface, and the same atoms of each slab alone, for up to three pairs of endings. The values are those of the pair with the highest work of separation less the cost of its two cuts, which is the potential's less what the bare slabs gain in DFT. Band edges are those of the unstrained bulk crystals in HSE06, plus any spin–orbit shift from r²SCAN in VASP, lined up by the atoms' potentials in each slab's middle, and followed to the interface along any field there.", "check_against_measurements": {"summary": "The valence offsets were compared with published measurements on 103 pairs, whatever face was measured, and the conduction offsets on 40, many of them derived from measured gaps. They were 0.91 and 0.93 eV off (root mean square). Half of the valence offsets were within 0.38 eV, but 19 missed by over 1 eV, and the worst by 3.9 eV. Sorted afterwards, those with a face that is said to be made neutral by a partly filled plane, or with a warning of a field, did no better than predicting no change, and those with a gap of over 6 eV were about 1.2 eV off. The work and the dipole are unchecked. About a fifth of the library was added after this comparison: most of its magnets, ordered alloys and semimetals, every crystal of over 24 atoms, and those with Pr, Nd or a noble gas.", "properties": {"valence offset": {"bar": "missed, with a mean error in a change of 0.92 eV, against a bar of 0.35 and 1.76 for predicting no change", "least_change_taken_as_resolved": "0.95 eV"}, "conduction offset": {"bar": "missed, with a mean error in a change of 0.70 eV, against a bar of 0.35 and 1.42 for predicting no change", "least_change_taken_as_resolved": "0.95 eV"}}}, "warnings": ["Nothing tests how far the two crystals would react in time, or whether this interface could be grown. Other faces, endings or oxygen contents can give very different values."], "caution": "Some of these results are doubtful; see the notes after them.", "substrate": {"formula": "CaMg2As2", "space_group": "P-3m1", "lattice_lengths_A": [4.335, 4.335, 7.099], "face": "(0001)", "cells_in_the_ending": 1, "outer_planes_before_relaxing": "Mg, As at 0.8 Å, Ca at 2.6 Å", "on_the_relaxed_bare_face": "each element's outermost atom lies at a depth of 0.0 Å for Mg, 0.6 Å for As and 2.5 Å for Ca", "hse06_gap_eV": 1.84, "r2scan_rvv10_gap_without_spin_orbit_coupling_eV": 1.64, "spin_orbit_coupling_included": true, "bare_ionisation_energy_eV": 3.96, "bare_electron_affinity_eV": 2.12}, "film": {"formula": "ZrS3", "space_group": "P2_1/m", "lattice_lengths_A": [5.143, 3.637, 9.022], "face": "(001)", "cells_in_the_ending": 1, "outer_planes_before_relaxing": "S₂, Zr at 1.6 Å, S at 2.5 Å", "on_the_relaxed_bare_face": "each element's outermost atom lies at a depth of 0.0 Å for S and 1.5 Å for Zr", "note": "The lattice lengths are the unstrained crystal's, and the bare levels the strained film's.", "hse06_gap_eV": 1.97, "r2scan_rvv10_gap_without_spin_orbit_coupling_eV": 1.43, "spin_orbit_coupling_included": true, "bare_ionisation_energy_eV": 6.66, "bare_electron_affinity_eV": 4.7}, "fit": "6 cells of ZrS₃(001) on 7 of CaMg₂As₂(0001), with [010] along [1-100], in 113.9 Å² and 249 atoms; the film is strained by +3.2% and −1.7% in the plane and −0.8% along its normal", "values": {"valence_offset_eV": -1.61, "conduction_offset_eV": -1.49, "work_of_separation_J_per_m2": 0.65, "shortest_distance_across_A": 2.6, "interface_dipole_eV": 1.09, "alignment": "staggered (type II), with the lower conduction edge in ZrS₃ and the higher valence edge in CaMg₂As₂"}, "standard_errors": {}, "definitions": {"valence_offset_eV": "The film's valence edge less the substrate's.", "conduction_offset_eV": "The film's conduction edge less the substrate's.", "work_of_separation_J_per_m2": "The energy to part the interface into two relaxed slabs, with the film still strained.", "shortest_distance_across_A": "The shortest distance between an atom of the substrate and one of the film.", "interface_dipole_eV": "How far joining raises the film's levels against the substrate's, from where a common vacuum level puts them."}, "search": ["the learned potential PET-MAD, with D3's dispersion, relaxed 32 placings, and has a work of separation of 0.75 J/m² for this one", "CaMg₂As₂ ends, before relaxing and in one cell of its face, in Mg, As at 0.8 Å, Ca at 2.6 Å", "ZrS₃ ends, before relaxing and in one cell of its face, in S₂, Zr at 1.6 Å, S at 2.5 Å"], "other_endings": [], "bonding": "shortest distance across 2.60 Å (S–Mg, the film's atom first); contacts within 1.17 times their covalent radii and 0.7 Å of both atoms' shortest: S–Mg 7.0 per nm² at 2.60–2.84 Å", "structure": {"cell_A": [[0.0, 7.509, 0.0], [-15.174, -3.755, 0.0], [0.0, 0.0, 60.48]], "symbols": "Mg As Ca As Mg Mg As Ca As Mg Mg As Ca As Mg Mg As Ca As Mg Mg As Ca As Mg Mg As Ca As Mg Mg As Ca As Mg Mg As Ca As Mg Mg As Ca As Mg Mg As Ca As Mg Mg As Ca As Mg Mg As Ca As Mg Mg As Ca As Mg Mg As Ca As Mg Mg As Ca As Mg Mg As Ca As Mg Mg As Ca As Mg Mg As Ca As Mg Mg As Ca As Mg Mg As Ca As Mg Mg As Ca As Mg S S Zr S S Zr S S S S Zr S S Zr S S S S Zr S S Zr S S S S Zr S S Zr S S S S Zr S S Zr S S S S Zr S S Zr S S S S Zr S S Zr S S S S Zr S S Zr S S S S Zr S S Zr S S S S Zr S S Zr S S S S Zr S S Zr S S S S Zr S S Zr S S S S Zr S S Zr S S S S Zr S S Zr S S S S Zr S S Zr S S S S Zr S S Zr S S S S Zr S S Zr S S S S Zr S S Zr S S", "substrate_atoms": 105, "positions_from_the_learned_potential_A": [[-10.84, 1.26, 7.6], [-13.01, 2.51, 8.22], [-13.0, 0.0, 10.05], [-10.84, 1.25, 11.8], [-13.01, 2.5, 12.62], [-10.84, 1.25, 14.52], [-13.01, 2.5, 15.34], [-13.01, -0.0, 17.12], [-10.84, 1.25, 18.9], [-13.01, 2.5, 19.72], [-10.84, 1.25, 21.62], [-13.01, 2.5, 22.39], [-12.99, -0.01, 24.21], [-10.84, 1.23, 25.86], [-13.0, 2.51, 26.7], [-6.51, 1.26, 7.6], [-8.67, 2.51, 8.22], [-8.67, 0.0, 10.05], [-6.5, 1.25, 11.8], [-8.67, 2.5, 12.62], [-6.5, 1.25, 14.52], [-8.67, 2.5, 15.34], [-8.67, -0.0, 17.12], [-6.5, 1.25, 18.9], [-8.67, 2.5, 19.72], [-6.5, 1.25, 21.62], [-8.67, 2.5, 22.39], [-8.67, -0.02, 24.26], [-6.52, 1.23, 25.86], [-8.68, 2.53, 26.81], [-8.67, 5.01, 7.6], [-10.84, -1.25, 8.22], [-10.84, 3.76, 10.05], [-8.67, 5.01, 11.8], [-10.84, -1.25, 12.62], [-8.67, 5.01, 14.52], [-10.84, -1.25, 15.34], [-10.84, 3.75, 17.12], [-8.67, 5.01, 18.9], [-10.84, -1.25, 19.72], [-8.67, 5.01, 21.62], [-10.84, -1.25, 22.39], [-10.82, 3.78, 24.25], [-8.68, 5.02, 25.94], [-10.91, -1.2, 26.97], [-2.17, 1.26, 7.6], [-4.34, 2.51, 8.22], [-4.33, 0.0, 10.05], [-2.17, 1.25, 11.8], [-4.34, 2.5, 12.62], [-2.17, 1.25, 14.52], [-4.34, 2.5, 15.34], [-4.34, -0.0, 17.12], [-2.17, 1.25, 18.9], [-4.34, 2.5, 19.72], [-2.17, 1.25, 21.62], [-4.34, 2.5, 22.39], [-4.37, -0.0, 24.22], [-2.19, 1.26, 25.86], [-4.36, 2.51, 26.72], [-4.34, 5.01, 7.6], [-6.5, -1.25, 8.22], [-6.5, 3.76, 10.05], [-4.34, 5.01, 11.8], [-6.5, -1.25, 12.62], [-4.34, 5.01, 14.52], [-6.5, -1.25, 15.34], [-6.5, 3.75, 17.12], [-4.34, 5.01, 18.9], [-6.5, -1.25, 19.72], [-4.34, 5.01, 21.62], [-6.51, -1.25, 22.39], [-6.53, 3.78, 24.25], [-4.36, 5.01, 25.86], [-6.47, -1.19, 27.0], [-13.01, -2.5, 7.6], [-0.0, 2.51, 8.22], [-15.17, -3.75, 10.05], [-13.01, -2.5, 11.8], [0.0, 2.5, 12.62], [-13.01, -2.5, 14.52], [0.0, 2.5, 15.34], [0.0, 0.0, 17.12], [-13.01, -2.5, 18.9], [0.0, 2.5, 19.72], [-13.01, -2.5, 21.62], [-0.0, 2.5, 22.38], [-0.0, 0.0, 24.2], [-13.01, -2.5, 25.86], [-15.17, -1.25, 26.7], [-0.0, 5.01, 7.6], [-2.17, 6.26, 8.22], [-2.16, 3.76, 10.05], [-15.17, 1.25, 11.8], [-2.17, 6.26, 12.62], [0.0, 5.01, 14.52], [-2.17, 6.26, 15.34], [-2.17, 3.75, 17.12], [0.0, 5.01, 18.9], [-2.17, 6.26, 19.72], [0.0, 5.01, 21.62], [-2.17, 6.26, 22.38], [-2.18, 3.75, 24.21], [-0.01, 5.01, 25.86], [-2.2, 6.26, 26.7], [-7.07, 0.94, 52.87], [-10.07, 0.93, 52.88], [-11.09, -0.94, 51.34], [-8.57, -0.94, 50.39], [-11.1, 0.93, 49.5], [-8.57, 0.94, 48.55], [-9.6, -0.93, 47.03], [-7.54, -0.95, 47.01], [-10.98, 0.95, 44.0], [-8.92, 0.93, 44.0], [-9.95, -0.94, 42.46], [-7.42, -0.94, 41.52], [-9.95, 0.94, 40.62], [-7.42, 0.94, 39.68], [-8.46, -0.93, 38.15], [-11.46, -0.95, 38.14], [-9.83, 0.95, 35.12], [-7.77, 0.93, 35.12], [-8.8, -0.94, 33.59], [-11.31, -0.94, 32.64], [-8.79, 0.95, 31.76], [-11.29, 0.87, 30.75], [-7.7, -0.94, 29.35], [-9.86, -0.94, 29.35], [-2.02, 0.94, 52.87], [-5.01, 0.93, 52.88], [-6.04, -0.94, 51.34], [-3.51, 6.57, 50.39], [-6.04, 0.93, 49.5], [-3.51, 0.94, 48.55], [-4.55, -0.93, 47.03], [-2.49, 6.56, 47.01], [-5.92, 0.95, 44.0], [-3.86, 0.93, 44.0], [-4.89, -0.94, 42.46], [-2.36, 6.57, 41.52], [-4.89, 0.94, 40.62], [-2.36, 0.94, 39.68], [-3.4, 6.58, 38.15], [-6.4, -0.95, 38.14], [-4.77, 0.95, 35.12], [-2.71, 0.93, 35.12], [-3.74, 6.57, 33.59], [-6.28, -0.94, 32.64], [-3.74, 0.93, 31.75], [-6.29, 0.86, 30.75], [-2.27, 6.55, 29.27], [-5.05, -0.94, 29.33], [-12.13, -2.82, 52.87], [-15.13, -2.83, 52.88], [-0.98, 6.57, 51.34], [-13.62, 2.81, 50.39], [-0.98, 0.93, 49.5], [-13.63, -2.82, 48.55], [-14.66, 2.82, 47.03], [-12.6, 2.81, 47.01], [-0.86, 0.95, 44.0], [-13.97, -2.82, 44.0], [-15.0, 2.81, 42.46], [-12.48, 2.81, 41.52], [-15.01, -2.82, 40.62], [-12.48, -2.82, 39.68], [-13.52, 2.82, 38.15], [-1.34, 6.56, 38.14], [-14.89, -2.8, 35.12], [-12.83, -2.82, 35.12], [-13.86, 2.81, 33.59], [-1.22, 6.57, 32.65], [-13.85, -2.82, 31.76], [-1.21, 0.94, 30.84], [-12.35, 2.79, 29.23], [-0.13, 6.6, 29.36], [-7.07, 4.69, 52.87], [-10.07, 4.68, 52.88], [-11.09, 2.81, 51.34], [-8.57, 2.81, 50.39], [-11.1, 4.69, 49.5], [-8.57, 4.69, 48.55], [-9.6, 2.82, 47.03], [-7.54, 2.81, 47.01], [-10.98, 4.7, 44.0], [-8.92, 4.68, 44.0], [-9.95, 2.81, 42.46], [-7.42, 2.81, 41.52], [-9.95, 4.69, 40.62], [-7.42, 4.69, 39.68], [-8.46, 2.82, 38.15], [-11.46, 2.81, 38.14], [-9.83, 4.7, 35.12], [-7.77, 4.68, 35.12], [-8.8, 2.81, 33.59], [-11.33, 2.81, 32.58], [-8.79, 4.67, 31.76], [-11.3, -2.74, 30.76], [-7.31, 2.83, 29.25], [-10.28, 2.84, 29.26], [-2.02, 4.69, 52.87], [-5.01, 4.68, 52.88], [-6.04, 2.81, 51.34], [-3.51, 2.81, 50.39], [-6.04, 4.69, 49.5], [-3.51, 4.69, 48.55], [-4.55, 2.82, 47.03], [-2.49, 2.81, 47.01], [-5.92, 4.7, 44.0], [-3.86, 4.68, 44.0], [-4.89, 2.81, 42.46], [-2.36, 2.81, 41.52], [-4.89, 4.69, 40.62], [-2.36, 4.69, 39.68], [-3.4, 2.82, 38.15], [-6.4, 2.81, 38.14], [-4.77, 4.7, 35.12], [-2.71, 4.68, 35.12], [-3.74, 2.81, 33.59], [-6.26, 2.82, 32.57], [-3.74, 4.69, 31.76], [-6.28, 4.77, 30.76], [-2.27, 2.85, 29.35], [-5.24, 2.8, 29.23], [-12.13, 0.94, 52.87], [-15.13, 0.93, 52.88], [-0.98, 2.81, 51.34], [-13.62, -0.94, 50.39], [-0.98, 4.69, 49.5], [-13.63, 0.94, 48.55], [-14.66, -0.93, 47.03], [-12.6, -0.95, 47.01], [-0.86, 4.7, 44.0], [-13.97, 0.93, 44.0], [-15.0, -0.94, 42.46], [-12.48, -0.94, 41.52], [-15.01, 0.94, 40.62], [-12.48, 0.94, 39.68], [-13.52, -0.93, 38.15], [-1.34, 2.81, 38.14], [-14.89, 0.95, 35.12], [-12.83, 0.93, 35.12], [-13.86, -0.94, 33.59], [-1.2, 2.82, 32.65], [-13.85, 0.93, 31.75], [-1.19, 4.7, 30.84], [-12.51, -0.94, 29.33], [-0.13, 2.79, 29.27]], "relaxed_positions_A": [[-10.84, 1.26, 7.6], [-13.01, 2.51, 8.22], [-13.0, 0.0, 10.05], [-10.84, 1.25, 11.8], [-13.01, 2.5, 12.62], [-10.84, 1.25, 14.52], [-13.01, 2.5, 15.34], [-13.01, 0.0, 17.12], [-10.84, 1.25, 18.9], [-13.01, 2.5, 19.72], [-10.84, 1.25, 21.62], [-13.01, 2.51, 22.4], [-12.99, -0.01, 24.2], [-10.84, 1.25, 25.89], [-13.02, 2.52, 26.71], [-6.51, 1.26, 7.6], [-8.67, 2.51, 8.22], [-8.67, 0.0, 10.05], [-6.5, 1.25, 11.8], [-8.67, 2.5, 12.62], [-6.5, 1.25, 14.52], [-8.67, 2.5, 15.34], [-8.67, 0.0, 17.12], [-6.5, 1.25, 18.9], [-8.67, 2.5, 19.72], [-6.5, 1.25, 21.62], [-8.67, 2.5, 22.4], [-8.67, -0.02, 24.24], [-6.52, 1.25, 25.89], [-8.68, 2.54, 26.8], [-8.67, 5.01, 7.6], [-10.84, -1.25, 8.22], [-10.84, 3.76, 10.05], [-8.67, 5.01, 11.8], [-10.84, -1.25, 12.62], [-8.67, 5.01, 14.52], [-10.84, -1.25, 15.34], [-10.84, 3.75, 17.12], [-8.67, 5.01, 18.9], [-10.84, -1.25, 19.72], [-8.67, 5.01, 21.62], [-10.84, -1.25, 22.4], [-10.82, 3.78, 24.23], [-8.68, 5.03, 25.97], [-10.89, -1.18, 26.95], [-2.17, 1.26, 7.6], [-4.34, 2.51, 8.22], [-4.33, 0.0, 10.05], [-2.17, 1.25, 11.8], [-4.34, 2.5, 12.62], [-2.17, 1.25, 14.52], [-4.34, 2.5, 15.34], [-4.34, 0.0, 17.12], [-2.17, 1.25, 18.9], [-4.34, 2.5, 19.72], [-2.17, 1.25, 21.62], [-4.34, 2.51, 22.4], [-4.37, -0.0, 24.21], [-2.18, 1.26, 25.88], [-4.35, 2.52, 26.74], [-4.34, 5.01, 7.6], [-6.5, -1.25, 8.22], [-6.5, 3.76, 10.05], [-4.34, 5.01, 11.8], [-6.5, -1.25, 12.62], [-4.34, 5.01, 14.52], [-6.5, -1.25, 15.34], [-6.5, 3.75, 17.12], [-4.34, 5.01, 18.9], [-6.5, -1.25, 19.72], [-4.34, 5.01, 21.62], [-6.51, -1.25, 22.4], [-6.53, 3.78, 24.24], [-4.37, 5.01, 25.89], [-6.48, -1.18, 26.98], [-13.01, -2.5, 7.6], [-0.0, 2.51, 8.22], [-15.17, -3.75, 10.05], [-13.01, -2.5, 11.8], [0.0, 2.5, 12.62], [-13.01, -2.5, 14.52], [0.0, 2.5, 15.34], [0.0, 0.0, 17.12], [-13.01, -2.5, 18.9], [0.0, 2.5, 19.72], [-13.01, -2.5, 21.62], [-0.0, 2.51, 22.4], [-0.0, 0.0, 24.2], [-13.0, -2.5, 25.89], [-15.16, -1.23, 26.71], [-0.0, 5.01, 7.6], [-2.17, 6.26, 8.22], [-2.16, 3.76, 10.05], [-15.17, 1.25, 11.8], [-2.17, 6.26, 12.62], [0.0, 5.01, 14.52], [-2.17, 6.26, 15.34], [-2.17, 3.75, 17.12], [0.0, 5.01, 18.9], [-2.17, 6.26, 19.72], [0.0, 5.01, 21.62], [-2.17, 6.26, 22.4], [-2.18, 3.76, 24.2], [-0.01, 5.01, 25.88], [-2.2, 6.28, 26.71], [-7.06, 0.93, 52.89], [-10.06, 0.92, 52.9], [-11.08, -0.95, 51.36], [-8.56, -0.95, 50.41], [-11.08, 0.93, 49.52], [-8.56, 0.93, 48.58], [-9.59, -0.94, 47.05], [-7.53, -0.95, 47.03], [-10.97, 0.94, 44.02], [-8.9, 0.92, 44.02], [-9.94, -0.95, 42.48], [-7.41, -0.95, 41.55], [-9.94, 0.93, 40.64], [-7.41, 0.93, 39.7], [-8.45, -0.94, 38.18], [-11.45, -0.95, 38.16], [-9.82, 0.94, 35.15], [-7.76, 0.92, 35.15], [-8.79, -0.95, 33.61], [-11.3, -0.95, 32.67], [-8.79, 0.95, 31.78], [-11.29, 0.86, 30.78], [-7.68, -0.95, 29.37], [-9.88, -0.95, 29.37], [-2.0, 0.93, 52.89], [-5.0, 0.92, 52.9], [-6.03, -0.95, 51.36], [-3.5, 6.56, 50.41], [-6.03, 0.93, 49.52], [-3.5, 0.93, 48.58], [-4.53, -0.94, 47.05], [-2.48, 6.55, 47.03], [-5.91, 0.94, 44.02], [-3.85, 0.92, 44.02], [-4.88, -0.95, 42.48], [-2.35, 6.56, 41.55], [-4.88, 0.93, 40.64], [-2.35, 0.93, 39.7], [-3.39, 6.57, 38.18], [-6.39, -0.95, 38.16], [-4.76, 0.94, 35.15], [-2.7, 0.92, 35.15], [-3.73, 6.56, 33.61], [-6.27, -0.95, 32.67], [-3.74, 0.93, 31.77], [-6.28, 0.86, 30.77], [-2.29, 6.55, 29.29], [-5.03, -0.95, 29.37], [-12.12, -2.82, 52.89], [-15.12, -2.83, 52.9], [-0.97, 6.56, 51.36], [-13.61, 2.81, 50.41], [-0.97, 0.93, 49.52], [-13.61, -2.82, 48.58], [-14.65, 2.81, 47.05], [-12.59, 2.8, 47.03], [-0.85, 0.94, 44.02], [-13.96, -2.83, 44.02], [-14.99, 2.81, 42.48], [-12.46, 2.81, 41.55], [-15.0, -2.82, 40.64], [-12.47, -2.82, 39.7], [-13.5, 2.81, 38.18], [-1.33, 6.55, 38.16], [-14.88, -2.81, 35.15], [-12.82, -2.83, 35.15], [-13.85, 2.81, 33.61], [-1.22, 6.57, 32.69], [-13.85, -2.82, 31.78], [-1.21, 0.94, 30.85], [-12.34, 2.78, 29.25], [-0.13, 6.59, 29.39], [-7.06, 4.69, 52.89], [-10.06, 4.68, 52.9], [-11.08, 2.81, 51.36], [-8.56, 2.81, 50.41], [-11.08, 4.68, 49.52], [-8.56, 4.68, 48.58], [-9.59, 2.81, 47.05], [-7.53, 2.8, 47.03], [-10.97, 4.7, 44.02], [-8.9, 4.68, 44.02], [-9.94, 2.81, 42.48], [-7.41, 2.81, 41.55], [-9.94, 4.69, 40.64], [-7.41, 4.68, 39.7], [-8.45, 2.81, 38.18], [-11.45, 2.8, 38.16], [-9.82, 4.7, 35.15], [-7.76, 4.68, 35.15], [-8.79, 2.81, 33.61], [-11.33, 2.81, 32.61], [-8.79, 4.67, 31.78], [-11.31, -2.75, 30.78], [-7.31, 2.81, 29.27], [-10.26, 2.82, 29.29], [-2.0, 4.69, 52.89], [-5.0, 4.68, 52.9], [-6.03, 2.81, 51.36], [-3.5, 2.81, 50.41], [-6.03, 4.68, 49.52], [-3.5, 4.68, 48.58], [-4.53, 2.81, 47.05], [-2.48, 2.8, 47.03], [-5.91, 4.7, 44.02], [-3.85, 4.68, 44.02], [-4.88, 2.81, 42.48], [-2.35, 2.81, 41.55], [-4.88, 4.69, 40.64], [-2.35, 4.68, 39.7], [-3.39, 2.81, 38.18], [-6.39, 2.8, 38.16], [-4.76, 4.7, 35.15], [-2.7, 4.68, 35.15], [-3.73, 2.81, 33.61], [-6.25, 2.81, 32.61], [-3.73, 4.68, 31.78], [-6.27, 4.76, 30.78], [-2.27, 2.83, 29.38], [-5.24, 2.78, 29.25], [-12.12, 0.93, 52.89], [-15.12, 0.92, 52.9], [-0.97, 2.81, 51.36], [-13.61, -0.95, 50.41], [-0.97, 4.68, 49.52], [-13.61, 0.93, 48.58], [-14.65, -0.94, 47.05], [-12.59, -0.95, 47.03], [-0.85, 4.7, 44.02], [-13.96, 0.92, 44.02], [-14.99, -0.95, 42.48], [-12.46, -0.95, 41.55], [-15.0, 0.93, 40.64], [-12.47, 0.93, 39.7], [-13.5, -0.94, 38.18], [-1.33, 2.8, 38.16], [-14.88, 0.94, 35.15], [-12.82, 0.92, 35.15], [-13.85, -0.95, 33.61], [-1.19, 2.82, 32.68], [-13.84, 0.93, 31.77], [-1.19, 4.7, 30.85], [-12.53, -0.95, 29.38], [-0.11, 2.8, 29.29]], "largest_force_eV_per_A": 0.06}, "notes_on_the_results": {"warnings": ["The slab of CaMg₂As₂ carries a field, by which its levels are put 0.18 eV higher at the interface than in its middle. The values are less sure for that.", "The joined cell has next to no gap in r²SCAN, so the offsets depend on how the states there are filled."]}, "run_times": ["structure search with the learned potential PET-MAD and D3 (249 atoms): 299 s on 16 vCPUs (AMD EPYC).", "r²SCAN+rVV10 potentials and edges of a bulk crystal in our DFT code, 2 runs (5 to 8 atoms): 8 s each on 16 vCPUs (AMD EPYC).", "HSE06 band edges of a bulk crystal in our DFT code, 2 runs (5 to 8 atoms): 8 to 9 s each on 16 vCPUs (AMD EPYC).", "r²SCAN+rVV10 relaxation of a slab in our DFT code, 3 runs (105 to 249 atoms): 97 to 901 s each on 16 vCPUs (AMD EPYC, Intel Xeon).", "r²SCAN+rVV10 single point of a slab in our DFT code (249 atoms): 301 s on 60 vCPUs (Intel Xeon).", "r²SCAN+rVV10 single point of a slab in our DFT code, 2 runs (105 to 144 atoms): 93 to 223 s each on 16 vCPUs (AMD EPYC, Intel Xeon)."]}